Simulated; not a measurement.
{"material": "Pnma Mg₂SiO₄(010) on P-4m2 HgCdTe₂(100) [zincblende (110)]", "family": "junctions of semiconductors and insulators", "design": {"substrate": "HgCdTe2", "film": "Mg2SiO4", "fit": 1}, "method": "One abrupt interface between two stoichiometric slabs in vacuum, at 0 K, with the film strained to the substrate. Indices are on the axes of each space group's standard setting. Each crystal was relaxed beforehand in r²SCAN+rVV10 in VASP. The learned potential PET-MAD ranked its faces and endings, and with D3 chose the arrangement, and but for magnetic metals and some other magnets set the film's thinning and inner displacements and each slab's far face, which DFT holds as they are. r²SCAN+rVV10 in our DFT code (PAW, 480 eV, dipole correction) relaxed up to 6 Å on each side of the interface, and the same atoms of each slab alone, for up to three pairs of endings. The values are those of the pair with the highest work of separation less the cost of its two cuts, which is the potential's less what the bare slabs gain in DFT. Band edges are those of the unstrained bulk crystals in HSE06, plus any spin–orbit shift from r²SCAN in VASP, lined up by the atoms' potentials in each slab's middle, and followed to the interface along any field there.", "check_against_measurements": {"summary": "The valence offsets were compared with published measurements on 103 pairs, whatever face was measured, and the conduction offsets on 40, many of them derived from measured gaps. They were 0.91 and 0.93 eV off (root mean square). Half of the valence offsets were within 0.38 eV, but 19 missed by over 1 eV, and the worst by 3.9 eV. Sorted afterwards, those with a face that is said to be made neutral by a partly filled plane, or with a warning of a field, did no better than predicting no change, and those with a gap of over 6 eV were about 1.2 eV off. The work and the dipole are unchecked. About a fifth of the library was added after this comparison: most of its magnets, ordered alloys and semimetals, every crystal of over 24 atoms, and those with Pr, Nd or a noble gas.", "properties": {"valence offset": {"bar": "missed, with a mean error in a change of 0.92 eV, against a bar of 0.35 and 1.76 for predicting no change", "least_change_taken_as_resolved": "0.95 eV"}, "conduction offset": {"bar": "missed, with a mean error in a change of 0.70 eV, against a bar of 0.35 and 1.42 for predicting no change", "least_change_taken_as_resolved": "0.95 eV"}}}, "warnings": ["Spin–orbit coupling may close or invert HgCdTe₂'s gap, which these edges don't allow for, so they may be out by a few tenths of an eV.", "Under this face, HgCdTe₂'s ordered cell has planes with unlike shares of Hg and Cd, where a random alloy's are alike. So its bare levels and the values belong to this ordering and ending, and needn't be the alloy's.", "HgCdTe₂ is a small ordered cell, which stands for a crystal whose mixed atoms are usually disordered. Its gap and band edges may differ from a random one's by a few tenths of an eV.", "Only those faces of Mg₂SiO₄ that have small cells were tried, so it may have one of lower energy.", "Nothing tests how far the two crystals would react in time, or whether this interface could be grown. Other faces, endings or oxygen contents can give very different values."], "caution": "Some of these results are doubtful; see the notes after them.", "substrate": {"formula": "HgCdTe2", "space_group": "P-4m2", "lattice_lengths_A": [4.609, 4.609, 6.555], "face": "(100)", "cells_in_the_ending": 1, "outer_planes_before_relaxing": "CdTe, HgTe at 2.3 Å", "on_the_relaxed_bare_face": "each element's outermost atom lies at a depth of 0.0 Å for Te, 0.8 Å for Cd and 2.4 Å for Hg", "hse06_gap_eV": 0.43, "r2scan_rvv10_gap_without_spin_orbit_coupling_eV": 0.29, "spin_orbit_coupling_included": true, "bare_ionisation_energy_eV": 5.1, "bare_electron_affinity_eV": 4.67}, "film": {"formula": "Mg2SiO4", "space_group": "Pnma", "lattice_lengths_A": [10.116, 5.941, 4.739], "face": "(010)", "cells_in_the_ending": 1, "outer_planes_before_relaxing": "MgO₂, Mg₂Si₂O₄ at 1.5 Å, Mg₂O₂ at 2.9 Å (the cut goes through a plane of Mg₂O₄, and leaves it partly filled, with MgO₂)", "on_the_relaxed_bare_face": "each element's outermost atom lies at a depth of 0.0 Å for O, 0.1 Å for Mg and 1.3 Å for Si", "note": "The lattice lengths are the unstrained crystal's, and the bare levels the strained film's.", "hse06_gap_eV": 6.78, "r2scan_rvv10_gap_without_spin_orbit_coupling_eV": 5.67, "spin_orbit_coupling_included": false, "bare_ionisation_energy_eV": 7.7, "bare_electron_affinity_eV": 0.92}, "fit": "2 cells of Mg₂SiO₄(010) on 3 of HgCdTe₂(100), with [001] along [010], in 90.6 Å² and 256 atoms; the film is strained by −2.8% and −2.8% in the plane and +1.9% along its normal", "values": {"valence_offset_eV": -2.72, "conduction_offset_eV": 3.62, "work_of_separation_J_per_m2": 0.71, "shortest_distance_across_A": 2.13, "interface_dipole_eV": -0.13, "alignment": "straddling (type I), with the lower conduction edge in HgCdTe₂ and the higher valence edge in HgCdTe₂"}, "standard_errors": {}, "definitions": {"valence_offset_eV": "The film's valence edge less the substrate's.", "conduction_offset_eV": "The film's conduction edge less the substrate's.", "work_of_separation_J_per_m2": "The energy to part the interface into two relaxed slabs, with the film still strained.", "shortest_distance_across_A": "The shortest distance between an atom of the substrate and one of the film.", "interface_dipole_eV": "How far joining raises the film's levels against the substrate's, from where a common vacuum level puts them."}, "search": ["the learned potential PET-MAD, with D3's dispersion, relaxed 32 placings of 2 pairs of endings, and has a work of separation of 0.74 J/m² for this one", "HgCdTe₂ ends, before relaxing and in one cell of its face, in CdTe, HgTe at 2.3 Å", "Mg₂SiO₄ ends, before relaxing and in one cell of its face, in MgO₂, Mg₂Si₂O₄ at 1.5 Å, Mg₂O₂ at 2.9 Å (the cut goes through a plane of Mg₂O₄, and leaves it partly filled, with MgO₂)", "HgCdTe₂'s indices are on its ordered cell's axes, and its (100) is the (110) face of its parent zincblende"], "other_endings": ["in the same DFT with HgCdTe₂ ending in HgTe, CdTe at 2.3 Å, which ranks 0.23 J/m² behind: valence offset −2.32 eV, conduction offset +4.03 eV, dipole +0.17 eV and work of separation 0.48 J/m², with a bare ionisation energy of 5.21 eV for HgCdTe₂ and O–Hg nearest across (its joined cell's furthest atom, of Hg, moved 1.03 Å)"], "bonding": "shortest distance across 2.13 Å (O–Cd, the film's atom first); contacts within 1.17 times their covalent radii and 0.7 Å of both atoms' shortest: O–Cd 3.3 per nm² at 2.13–2.41 Å, Mg–Te 3.3 per nm² at 2.73–2.85 Å", "structure": {"cell_A": [[4.609, 0.0, 0.0], [0.0, 19.666, 0.0], [0.0, 0.0, 57.6]], "symbols": "Hg Te Cd Te Hg Te Cd Te Hg Te Cd Te Hg Te Cd Te Hg Te Cd Te Hg Te Cd Te Hg Te Cd Te Hg Te Cd Te Hg Te Cd Te Hg Te Cd Te Hg Te Cd Te Hg Te Cd Te Hg Te Cd Te Hg Te Cd Te Hg Te Cd Te Mg O O Mg Mg Si Si O O O O O O Mg Mg O O Mg Mg Si Si O O O O O O Mg Mg O O Mg Mg Si Si O O O O O O Mg Mg O O Mg Mg Si Si O O O O O O Mg Mg O O Mg Mg Si Si O O O O O O Mg Mg O O Mg Mg Si Si O O O O O O Mg Mg O O Mg Mg Si Si O O O O O O Mg Mg O O Mg Mg Si Si O O O O O O Mg Mg O O Mg Mg Si Si O O O O O O Mg Mg O O Mg Mg Si Si O O O O O O Mg Mg O O Mg Mg Si Si O O O O O O Mg Mg O O Mg Mg Si Si O O O O O O Mg Mg O O Mg Mg Si Si O O O O O O Mg Mg O O Mg Mg Si Si O O O O O O Mg", "substrate_atoms": 60, "positions_from_the_learned_potential_A": [[4.61, 19.22, 7.67], [2.3, 4.78, 6.87], [2.31, 3.36, 9.31], [0.0, 1.7, 9.42], [0.0, 0.0, 11.7], [2.3, 4.91, 11.7], [2.3, 3.28, 14.0], [0.0, 1.65, 14.0], [0.0, 0.0, 16.31], [2.3, 4.91, 16.31], [2.3, 3.28, 18.61], [0.0, 1.65, 18.61], [0.0, 0.0, 20.91], [2.3, 4.91, 20.91], [2.3, 3.28, 23.22], [0.0, 1.65, 23.22], [0.1, 0.19, 25.69], [2.48, 5.0, 25.4], [1.24, 4.91, 27.91], [0.25, 2.24, 27.73], [4.61, 6.11, 7.67], [2.3, 11.33, 6.87], [2.31, 9.91, 9.31], [0.0, 8.26, 9.42], [0.0, 6.56, 11.7], [2.3, 11.46, 11.7], [2.3, 9.83, 14.0], [0.0, 8.2, 14.0], [0.0, 6.56, 16.31], [2.3, 11.46, 16.31], [2.3, 9.83, 18.61], [0.0, 8.2, 18.61], [0.0, 6.56, 20.91], [2.3, 11.46, 20.91], [2.3, 9.83, 23.22], [0.0, 8.2, 23.22], [0.16, 6.66, 25.45], [2.33, 11.15, 25.74], [2.34, 9.22, 27.98], [0.08, 7.63, 28.07], [4.61, 12.66, 7.67], [2.3, 17.89, 6.87], [2.31, 16.47, 9.31], [0.0, 14.81, 9.42], [0.0, 13.11, 11.7], [2.3, 18.02, 11.7], [2.3, 16.39, 14.0], [0.0, 14.76, 14.0], [0.0, 13.11, 16.31], [2.3, 18.02, 16.31], [2.3, 16.39, 18.61], [0.0, 14.76, 18.61], [0.0, 13.11, 20.91], [2.3, 18.02, 20.91], [2.3, 16.39, 23.22], [0.0, 14.76, 23.22], [0.05, 12.69, 25.14], [2.35, 18.08, 25.68], [2.08, 16.06, 27.63], [4.4, 14.48, 27.41], [3.16, 2.69, 50.59], [2.9, 0.68, 50.44], [2.15, 4.54, 50.73], [1.21, 0.92, 48.97], [3.37, 5.96, 49.33], [3.27, 19.05, 49.48], [1.38, 4.14, 49.37], [1.98, 2.66, 49.06], [2.64, 7.72, 49.64], [0.25, 18.97, 49.35], [4.38, 4.06, 49.43], [2.06, 4.97, 48.12], [2.52, 19.49, 48.02], [1.25, 8.05, 48.04], [3.38, 3.32, 47.76], [0.04, 1.64, 47.55], [4.46, 6.51, 47.65], [1.2, 5.47, 46.3], [3.38, 0.48, 46.33], [3.81, 7.25, 46.34], [0.77, 2.34, 46.29], [0.08, 3.83, 46.3], [4.54, 18.54, 46.32], [2.21, 7.25, 46.34], [2.37, 2.37, 46.28], [4.47, 6.56, 44.99], [0.1, 1.64, 44.99], [3.44, 3.25, 44.79], [1.13, 8.17, 44.79], [2.41, 19.62, 44.59], [2.16, 4.87, 44.59], [1.07, 1.06, 43.28], [3.5, 5.98, 43.28], [3.09, 18.94, 43.28], [1.47, 4.19, 43.28], [2.17, 2.7, 43.28], [2.39, 7.62, 43.28], [0.08, 18.9, 43.28], [4.48, 4.16, 43.28], [2.16, 4.87, 41.96], [2.41, 19.62, 41.96], [1.13, 8.17, 41.76], [3.44, 3.25, 41.76], [0.1, 1.64, 41.56], [4.47, 6.55, 41.56], [1.2, 5.45, 40.25], [3.37, 0.53, 40.25], [3.78, 7.24, 40.25], [0.79, 2.32, 40.25], [0.09, 3.81, 40.25], [4.48, 18.55, 40.25], [2.18, 7.27, 40.25], [2.39, 2.36, 40.25], [4.47, 6.56, 38.93], [0.1, 1.64, 38.93], [3.44, 3.25, 38.73], [1.13, 8.17, 38.73], [2.41, 19.62, 38.53], [2.16, 4.87, 38.54], [1.07, 1.06, 37.22], [3.5, 5.98, 37.22], [3.09, 18.94, 37.22], [1.47, 4.19, 37.22], [2.17, 2.7, 37.22], [2.39, 7.62, 37.22], [0.08, 18.9, 37.22], [4.48, 4.16, 37.22], [2.16, 4.87, 35.91], [2.41, 19.62, 35.91], [1.13, 8.17, 35.71], [3.44, 3.25, 35.71], [0.1, 1.64, 35.51], [4.47, 6.55, 35.51], [1.22, 5.44, 34.15], [3.36, 0.53, 34.17], [3.82, 7.25, 34.17], [0.77, 2.35, 34.2], [0.07, 3.83, 34.2], [4.49, 18.56, 34.2], [2.21, 7.27, 34.16], [2.37, 2.37, 34.17], [4.51, 6.53, 32.88], [0.06, 1.65, 32.91], [3.43, 3.25, 32.57], [1.2, 8.11, 32.52], [2.39, 19.55, 32.54], [2.14, 4.81, 32.44], [1.1, 0.94, 31.41], [3.42, 5.94, 31.25], [3.09, 18.95, 31.13], [1.42, 4.2, 31.08], [2.02, 2.67, 31.02], [2.59, 7.67, 31.09], [0.07, 18.95, 31.22], [4.44, 4.22, 31.14], [2.07, 5.06, 29.88], [2.49, 0.23, 30.0], [2.61, 1.95, 29.24], [3.16, 12.52, 50.59], [2.9, 10.51, 50.44], [2.15, 14.37, 50.73], [1.21, 10.75, 48.97], [3.37, 15.79, 49.33], [3.27, 9.22, 49.48], [1.38, 13.98, 49.37], [1.98, 12.49, 49.06], [2.64, 17.55, 49.64], [0.25, 9.13, 49.35], [4.38, 13.89, 49.43], [2.06, 14.8, 48.12], [2.52, 9.65, 48.02], [1.25, 17.88, 48.04], [3.38, 13.15, 47.76], [0.04, 11.47, 47.55], [4.46, 16.34, 47.65], [1.2, 15.31, 46.3], [3.38, 10.31, 46.33], [3.81, 17.09, 46.34], [0.77, 12.17, 46.29], [0.08, 13.67, 46.3], [4.54, 8.71, 46.32], [2.21, 17.08, 46.34], [2.37, 12.21, 46.28], [4.47, 16.39, 44.99], [0.1, 11.47, 44.99], [3.44, 13.09, 44.79], [1.13, 18.0, 44.79], [2.41, 9.79, 44.59], [2.16, 14.7, 44.59], [1.07, 10.89, 43.28], [3.5, 15.81, 43.28], [3.09, 9.1, 43.28], [1.47, 14.02, 43.28], [2.17, 12.54, 43.28], [2.39, 17.45, 43.28], [0.08, 9.07, 43.28], [4.48, 13.99, 43.28], [2.16, 14.7, 41.96], [2.41, 9.79, 41.96], [1.13, 18.0, 41.76], [3.44, 13.09, 41.76], [0.1, 11.47, 41.56], [4.47, 16.39, 41.56], [1.2, 15.28, 40.25], [3.37, 10.36, 40.25], [3.78, 17.07, 40.25], [0.79, 12.15, 40.25], [0.09, 13.64, 40.25], [4.48, 8.72, 40.25], [2.18, 17.1, 40.25], [2.39, 12.19, 40.25], [4.47, 16.39, 38.93], [0.1, 11.47, 38.93], [3.44, 13.09, 38.73], [1.13, 18.0, 38.73], [2.41, 9.79, 38.53], [2.16, 14.7, 38.54], [1.07, 10.89, 37.22], [3.5, 15.81, 37.22], [3.09, 9.1, 37.22], [1.47, 14.02, 37.22], [2.17, 12.54, 37.22], [2.39, 17.45, 37.22], [0.08, 9.07, 37.22], [4.48, 13.99, 37.22], [2.16, 14.7, 35.91], [2.41, 9.79, 35.91], [1.13, 18.0, 35.71], [3.44, 13.09, 35.71], [0.1, 11.47, 35.51], [4.47, 16.39, 35.51], [1.17, 15.29, 34.24], [3.37, 10.32, 34.18], [3.78, 17.09, 34.2], [0.78, 12.18, 34.2], [0.06, 13.66, 34.21], [4.52, 8.73, 34.18], [2.18, 17.07, 34.19], [2.38, 12.19, 34.19], [4.47, 16.34, 32.93], [0.11, 11.53, 32.87], [3.39, 13.06, 32.67], [1.12, 17.96, 32.57], [2.48, 9.79, 32.48], [2.08, 14.64, 32.53], [1.23, 10.82, 31.34], [3.35, 15.83, 31.4], [3.21, 9.16, 31.11], [1.38, 14.1, 31.16], [2.04, 12.6, 30.99], [2.47, 17.45, 31.11], [0.18, 9.2, 31.18], [4.38, 14.03, 31.13], [2.09, 14.92, 29.96], [2.64, 10.18, 29.94], [3.27, 13.32, 29.57]], "relaxed_positions_A": [[4.61, 19.22, 7.67], [2.3, 4.78, 6.87], [2.31, 3.36, 9.31], [0.0, 1.7, 9.42], [0.0, 0.0, 11.7], [2.3, 4.91, 11.7], [2.3, 3.28, 14.0], [0.0, 1.65, 14.0], [0.0, 0.0, 16.31], [2.3, 4.91, 16.31], [2.3, 3.28, 18.61], [0.0, 1.65, 18.61], [0.0, 0.0, 20.91], [2.3, 4.91, 20.91], [2.3, 3.28, 23.22], [0.0, 1.65, 23.22], [0.08, 0.15, 25.68], [2.54, 4.96, 25.42], [1.19, 4.88, 27.91], [0.29, 2.2, 27.71], [4.61, 6.11, 7.67], [2.3, 11.33, 6.87], [2.31, 9.91, 9.31], [0.0, 8.26, 9.42], [0.0, 6.56, 11.7], [2.3, 11.46, 11.7], [2.3, 9.83, 14.0], [0.0, 8.2, 14.0], [0.0, 6.56, 16.31], [2.3, 11.46, 16.31], [2.3, 9.83, 18.61], [0.0, 8.2, 18.61], [0.0, 6.56, 20.91], [2.3, 11.46, 20.91], [2.3, 9.83, 23.22], [0.0, 8.2, 23.22], [0.25, 6.6, 25.41], [2.3, 11.15, 25.73], [2.3, 9.2, 28.02], [0.04, 7.62, 28.01], [4.61, 12.66, 7.67], [2.3, 17.89, 6.87], [2.31, 16.47, 9.31], [0.0, 14.81, 9.42], [0.0, 13.11, 11.7], [2.3, 18.02, 11.7], [2.3, 16.39, 14.0], [0.0, 14.76, 14.0], [0.0, 13.11, 16.31], [2.3, 18.02, 16.31], [2.3, 16.39, 18.61], [0.0, 14.76, 18.61], [0.0, 13.11, 20.91], [2.3, 18.02, 20.91], [2.3, 16.39, 23.22], [0.0, 14.76, 23.22], [0.0, 12.7, 25.17], [2.34, 18.06, 25.73], [2.06, 16.11, 27.84], [4.39, 14.54, 27.4], [3.16, 2.69, 50.58], [2.9, 0.68, 50.43], [2.15, 4.54, 50.71], [1.21, 0.92, 48.96], [3.37, 5.96, 49.32], [3.27, 19.06, 49.46], [1.38, 4.15, 49.36], [1.98, 2.66, 49.05], [2.65, 7.72, 49.63], [0.25, 18.97, 49.34], [4.38, 4.06, 49.42], [2.07, 4.97, 48.1], [2.52, 19.49, 48.01], [1.25, 8.05, 48.03], [3.39, 3.32, 47.75], [0.04, 1.64, 47.54], [4.46, 6.51, 47.64], [1.2, 5.48, 46.29], [3.38, 0.48, 46.32], [3.82, 7.26, 46.33], [0.78, 2.34, 46.27], [0.09, 3.84, 46.29], [4.54, 18.55, 46.31], [2.21, 7.26, 46.33], [2.37, 2.38, 46.27], [4.47, 6.56, 44.98], [0.11, 1.64, 44.98], [3.44, 3.26, 44.78], [1.14, 8.18, 44.78], [2.41, 19.62, 44.58], [2.17, 4.87, 44.58], [1.07, 1.07, 43.27], [3.5, 5.98, 43.26], [3.1, 18.94, 43.26], [1.48, 4.19, 43.27], [2.18, 2.71, 43.27], [2.4, 7.62, 43.27], [0.09, 18.91, 43.26], [4.49, 4.16, 43.27], [2.17, 4.87, 41.95], [2.41, 19.62, 41.95], [1.14, 8.17, 41.75], [3.44, 3.26, 41.75], [0.1, 1.64, 41.55], [4.47, 6.56, 41.55], [1.2, 5.45, 40.24], [3.38, 0.53, 40.24], [3.78, 7.24, 40.24], [0.79, 2.32, 40.24], [0.09, 3.81, 40.24], [4.48, 18.56, 40.24], [2.18, 7.27, 40.24], [2.39, 2.36, 40.24], [4.47, 6.56, 38.92], [0.11, 1.64, 38.92], [3.44, 3.26, 38.72], [1.14, 8.18, 38.72], [2.41, 19.62, 38.52], [2.17, 4.87, 38.52], [1.07, 1.07, 37.21], [3.5, 5.98, 37.21], [3.1, 18.94, 37.21], [1.48, 4.19, 37.21], [2.18, 2.71, 37.21], [2.4, 7.62, 37.21], [0.09, 18.91, 37.21], [4.49, 4.16, 37.21], [2.17, 4.87, 35.89], [2.41, 19.62, 35.89], [1.14, 8.17, 35.69], [3.44, 3.26, 35.69], [0.1, 1.64, 35.49], [4.47, 6.56, 35.49], [1.22, 5.44, 34.16], [3.36, 0.52, 34.16], [3.82, 7.25, 34.16], [0.77, 2.35, 34.19], [0.07, 3.83, 34.17], [4.5, 18.56, 34.17], [2.22, 7.27, 34.14], [2.37, 2.36, 34.14], [4.51, 6.53, 32.86], [0.06, 1.64, 32.89], [3.43, 3.25, 32.57], [1.2, 8.11, 32.51], [2.41, 19.53, 32.5], [2.14, 4.81, 32.41], [1.11, 0.92, 31.4], [3.42, 5.94, 31.24], [3.11, 18.93, 31.09], [1.42, 4.2, 31.06], [2.02, 2.66, 31.0], [2.59, 7.68, 31.04], [0.09, 18.93, 31.18], [4.44, 4.21, 31.1], [2.07, 5.05, 29.84], [2.51, 0.24, 29.96], [2.67, 1.97, 29.26], [3.16, 12.52, 50.58], [2.9, 10.51, 50.43], [2.15, 14.37, 50.71], [1.21, 10.75, 48.96], [3.37, 15.8, 49.32], [3.27, 9.22, 49.46], [1.38, 13.98, 49.36], [1.98, 12.49, 49.05], [2.65, 17.56, 49.63], [0.25, 9.14, 49.34], [4.38, 13.89, 49.42], [2.07, 14.8, 48.1], [2.52, 9.66, 48.01], [1.25, 17.88, 48.03], [3.39, 13.16, 47.75], [0.04, 11.47, 47.54], [4.46, 16.35, 47.64], [1.2, 15.31, 46.29], [3.38, 10.32, 46.32], [3.82, 17.09, 46.33], [0.78, 12.17, 46.27], [0.09, 13.67, 46.29], [4.54, 8.72, 46.31], [2.21, 17.09, 46.33], [2.37, 12.21, 46.27], [4.47, 16.39, 44.98], [0.11, 11.48, 44.98], [3.44, 13.09, 44.78], [1.14, 18.01, 44.78], [2.41, 9.79, 44.58], [2.17, 14.71, 44.58], [1.07, 10.9, 43.27], [3.5, 15.82, 43.26], [3.1, 9.11, 43.26], [1.48, 14.03, 43.27], [2.18, 12.54, 43.27], [2.4, 17.46, 43.27], [0.09, 9.07, 43.26], [4.49, 13.99, 43.27], [2.17, 14.71, 41.95], [2.41, 9.79, 41.95], [1.14, 18.01, 41.75], [3.44, 13.09, 41.75], [0.1, 11.48, 41.55], [4.47, 16.39, 41.55], [1.2, 15.28, 40.24], [3.38, 10.37, 40.24], [3.78, 17.07, 40.24], [0.79, 12.16, 40.24], [0.09, 13.64, 40.24], [4.48, 8.73, 40.24], [2.18, 17.11, 40.24], [2.39, 12.19, 40.24], [4.47, 16.39, 38.92], [0.11, 11.48, 38.92], [3.44, 13.09, 38.72], [1.14, 18.01, 38.72], [2.41, 9.79, 38.52], [2.17, 14.71, 38.52], [1.07, 10.9, 37.21], [3.5, 15.82, 37.21], [3.1, 9.11, 37.21], [1.48, 14.03, 37.21], [2.18, 12.54, 37.21], [2.4, 17.46, 37.21], [0.09, 9.07, 37.21], [4.49, 13.99, 37.21], [2.17, 14.71, 35.89], [2.41, 9.79, 35.89], [1.14, 18.01, 35.69], [3.44, 13.09, 35.69], [0.1, 11.48, 35.49], [4.47, 16.39, 35.49], [1.18, 15.29, 34.24], [3.38, 10.32, 34.18], [3.79, 17.1, 34.19], [0.78, 12.18, 34.19], [0.06, 13.66, 34.18], [4.53, 8.73, 34.16], [2.19, 17.08, 34.16], [2.38, 12.19, 34.16], [4.48, 16.34, 32.91], [0.11, 11.53, 32.86], [3.4, 13.07, 32.66], [1.14, 17.95, 32.55], [2.49, 9.78, 32.46], [2.09, 14.65, 32.51], [1.23, 10.83, 31.35], [3.36, 15.82, 31.39], [3.21, 9.16, 31.08], [1.39, 14.09, 31.14], [2.05, 12.6, 30.98], [2.48, 17.44, 31.04], [0.19, 9.2, 31.15], [4.4, 14.03, 31.09], [2.11, 14.91, 29.93], [2.66, 10.2, 29.92], [3.29, 13.29, 29.56]], "largest_force_eV_per_A": 0.048}, "notes_on_the_results": {"warnings": ["Mg₂SiO₄'s bare levels, and so the dipole, are those of its partly filled plane, and may be far from a real surface's. So may the line-up, where the crystals hardly bond.", "The joined cell has rearranged, moving an atom of Cd in HgCdTe₂ by 2.0 Å and an atom of Mg in Mg₂SiO₄ by 1.5 Å, and another search could end elsewhere."]}, "run_times": ["structure search with the learned potential PET-MAD and D3 (256 atoms): 753 s on 16 vCPUs (Intel Xeon).", "r²SCAN+rVV10 potentials and edges of a bulk crystal in our DFT code, 2 runs (4 to 28 atoms): 4 to 7 s each on 16 vCPUs (AMD EPYC, Intel Xeon).", "HSE06 band edges of a bulk crystal in our DFT code, 2 runs (4 to 28 atoms): 8 to 14 s each on 16 vCPUs (AMD EPYC, Intel Xeon).", "r²SCAN+rVV10 relaxation of a slab in our DFT code, 5 runs (60 to 256 atoms): 91 to 1,557 s each on 16 vCPUs (AMD EPYC).", "r²SCAN+rVV10 single point of a slab in our DFT code, 2 runs (256 atoms): 369 to 494 s each on 60 vCPUs (Intel Xeon).", "r²SCAN+rVV10 single point of a slab in our DFT code, 3 runs (60 to 196 atoms): 82 to 207 s each on 16 vCPUs (AMD EPYC, Intel Xeon)."]}